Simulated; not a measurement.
{"title": "Br dissolved in C49 TiSi₂, between its sites and at its vacancies", "series": ["Br in silicides, at vacancies", "Br in silicides, between the sites", "Light impurities in C49 TiSi₂, at Si vacancies", "Light impurities in C49 TiSi₂, at Ti vacancies", "Light impurities in C49 TiSi₂, between the sites"], "method": "Plane-wave PAW DFT in VASP 6.6.1, in a neutral periodic cell of the ideal crystal, of fixed size, with no spin–orbit coupling. The supercells have no spin, though PBEsol tested the guest's main structures for a moment. The learned potentials PET-OMat-S 1.0 and PET-MAD-S 1.6 proposed structures and shaped the optimiser's steps, and give none of the values. r²SCAN relaxed them with quicker settings: a coarse 2×2×2 k-mesh, a smearing of 0.2 eV, a cutoff of 400 eV, and softer PAW datasets, some with fewer semicore shells. Those also gave the guest's force constants, by central differences with the host held still. Its final energies are single points at 500 eV, with the recommended or harder datasets, on a 5×5×5 mesh in the coarse mesh's density (Harris's energy), extrapolated from a smearing of 0.1 eV to none. For those each structure was given any symmetry that it had within 0.1 Å, and stretched to those datasets' lattice, which was relaxed at 800 eV. r²SCAN+rVV10, PBEsol and RPBE gave single points at those structures on the coarse mesh, stretched to each one's own lattice (for r²SCAN+rVV10 only to first order, by the pressure), and take r²SCAN's correction for the mesh and its force constants. Each relaxed its own gases and elements.", "search": "Each potential relaxed the guest from starts all over the crystal and within 2.8 Å of each vacancy, and shook the lowest forms. Forms with a neighbour of another element in the vacancy, and the guest at that neighbour's site, were also sought. r²SCAN screened the unlike low ones by single points, and relaxed the likeliest. A lower form can be missed, and the guest meets no other defect or guest. Twenty random cases were searched again, harder and from another seed but with the same potentials. They gave no lower interstitial, and one trap that was 0.04 eV lower. ", "definitions": "A solution energy is that of putting one guest atom in the crystal, in the lowest form found, and is positive where that costs energy. It's static unless it has the zero-point energies, of the guest and the gas alone. At a vacancy the guest may take the empty site or lie beside it, and the removed atom joins its own pure element (diamond-cubic Si; hexagonal close-packed Ti), so those energies are lower in a crystal that is poor in that element, and the sites are not for one equilibrium. A binding energy is that gained when an interstitial guest meets a vacancy that is already there. A solubility is the guests per host atom in equilibrium with 1 bar of each named gas, for an ideal gas and guests that don't meet. Above about −2 it only says how far the guest's activity must fall for the solution to be dilute, and any compound that the guest forms with the host would cap it. Values at a temperature count the guest's own harmonic vibrations and its equivalent places, but not the host's vibrations, expansion, melting or changes of phase, which can be worth a decade or two. A relaxation volume is the defect's swelling of the crystal at a fixed shape: the rise in the cell's pressure times its volume, over the bulk modulus for an even scaling of the perfect crystal. A free crystal's can differ much where the crystal is anisotropic or its atoms shift under pressure, and a small one even in sign. The strain energy is roughly what the even swelling would release, and hasn't been taken off.", "known_errors": "We found no sound measurement for this sort of guest and host, so these values are unchecked. In tests, a still finer mesh moved solution and binding energies by up to 0.07 eV (6%) in eight cases, harder datasets at 600 eV by up to 0.04 eV (1%) in six, and a self-consistent density moved five solution energies by up to 0.03 eV (1%). Seventeen metals' vacancies were within 3% of a second program's. The fine mesh's own correction can be 0.6 eV (20 to 60%), so the other methods, which borrow it, aren't wholly independent. The cell's size wasn't tested. Relaxation volumes come from the coarse mesh, and were up to 12% off for five interstitials, and probably about 20% for copper's vacancy, though one doubtful test gave 50%.", "doubts": ["Some of these results are doubtful; see the notes after them."], "host": {"name": "C49 TiSi₂", "structure": "ZrSi₂ type (C49)", "space_group": "Cmcm (63)", "r²SCAN lattice constants, Å": [3.53, 13.537, 3.567], "r²SCAN bulk modulus, under a uniform stretch with no relaxation, GPa": 145, "supercell": "120 sites, about 13 Å or more from their images", "formation energy, eV per atom": {"r²SCAN": -0.54, "r²SCAN+rVV10": -0.57, "PBEsol": -0.67, "RPBE": -0.52}, "r²SCAN mean Bader charges, e": {"Ti": 1.23, "Si": -0.61}}, "forms": {"as an interstitial": {"solution energy, eV": {"from Br₂ gas": {"static": {"r²SCAN": 7.34, "r²SCAN+rVV10": 7.23, "PBEsol": 7.19, "RPBE": 7.24}, "with zero-point energies": {"r²SCAN": 7.36, "r²SCAN+rVV10": 7.25, "PBEsol": 7.21, "RPBE": 7.26}}, "from HBr, leaving H₂": {"static": {"r²SCAN": 7.88, "r²SCAN+rVV10": 7.77, "PBEsol": 7.72, "RPBE": 7.72}, "with zero-point energies": {"r²SCAN": 7.88, "r²SCAN+rVV10": 7.77, "PBEsol": 7.72, "RPBE": 7.72}}}, "agreement": "r²SCAN, r²SCAN+rVV10, PBEsol and RPBE put the static solution energy from Br₂ gas from 7.19 to 7.34 eV, a spread of 2% of r²SCAN's value.", "log₁₀ of the solubility in this form": {"under Br₂": {"100 °C": {"r²SCAN": -104.3, "r²SCAN+rVV10": -102.8, "PBEsol": -102.2, "RPBE": -102.9}, "400 °C": {"r²SCAN": -59.9, "r²SCAN+rVV10": -59.1, "PBEsol": -58.7, "RPBE": -59.1}, "800 °C": {"r²SCAN": -39.2, "r²SCAN+rVV10": -38.7, "PBEsol": -38.5, "RPBE": -38.8}}, "under HBr and H₂": {"100 °C": {"r²SCAN": -111.9, "r²SCAN+rVV10": -110.4, "PBEsol": -109.8, "RPBE": -109.8}, "400 °C": {"r²SCAN": -64.3, "r²SCAN+rVV10": -63.5, "PBEsol": -63.1, "RPBE": -63.1}, "800 °C": {"r²SCAN": -42.2, "r²SCAN+rVV10": -41.6, "PBEsol": -41.4, "RPBE": -41.4}}}, "r²SCAN's lowest form": {"form": "The guest is on a site of Si, 0.09 Å from its centre. Site with no atom of its own within 0.7 Å: Si (2.3 Å from the guest). An atom of Si (2.9 Å from the guest) lies off the sites, or shares one. An atom of Si (3.9 Å from the guest) lies off the sites, or shares one.", "guest's nearest atoms' distances, Å": {"Ti": [2.63, 2.63, 2.67, 2.67, 2.89, 2.89], "Si": [2.78, 2.92, 3.16, 3.23, 3.23, 3.27, 3.34]}, "guest's Bader charge, e": -0.78, "guest's Bader volume, Å³": 20.0, "quanta of the guest's vibrations, meV": [16, 20, 21], "relaxation volume, Å³": 29.7, "strain energy of the fixed cell, eV": 0.23, "atoms around the guest (x y z from it, Å)": "Ti 1.78 -0.76 1.78; Ti -1.78 -0.76 1.78; Ti 1.77 -0.68 -1.88; Ti -1.77 -0.68 -1.88; Si 0.00 1.97 -1.97; Ti -1.73 2.31 -0.09; Ti 1.73 2.31 -0.09; Si 0.00 2.35 1.74; Si 0.00 -2.80 1.46; Si -1.81 -2.67 -0.12; Si 1.81 -2.67 -0.12; Si 0.00 -2.66 -1.89; Si 0.00 0.51 3.30; Si 3.48 -0.02 -0.07; Si -3.48 -0.02 -0.07"}}, "at the Si vacancy": {"site": "Si has 2 kinds of site, and its lowest vacancy found is on the Wyckoff site 4c alone, and on another site 4c with the guest, so the binding energy includes that move.", "lone vacancy's formation energy, eV": {"r²SCAN": 0.69, "r²SCAN+rVV10": 0.8, "PBEsol": 1.13, "RPBE": 0.7}, "solution energy, with the making of the vacancy, eV": {"from Br₂ gas": {"static": {"r²SCAN": 3.07, "r²SCAN+rVV10": 2.94, "PBEsol": 2.9, "RPBE": 3.24}, "with zero-point energies": {"r²SCAN": 3.09, "r²SCAN+rVV10": 2.96, "PBEsol": 2.92, "RPBE": 3.26}}, "from HBr, leaving H₂": {"static": {"r²SCAN": 3.61, "r²SCAN+rVV10": 3.47, "PBEsol": 3.43, "RPBE": 3.72}, "with zero-point energies": {"r²SCAN": 3.61, "r²SCAN+rVV10": 3.47, "PBEsol": 3.43, "RPBE": 3.72}}}, "binding energy, eV": {"static": {"r²SCAN": 4.96, "r²SCAN+rVV10": 5.1, "PBEsol": 5.43, "RPBE": 4.7}, "with zero-point energies": {"r²SCAN": 4.96, "r²SCAN+rVV10": 5.1, "PBEsol": 5.42, "RPBE": 4.69}}, "agreement": "r²SCAN, r²SCAN+rVV10, PBEsol and RPBE put the static binding energy from 4.70 to 5.43 eV, a spread of 15% of r²SCAN's value.", "log₁₀ of the vacancies per host atom that would trap half of the guests": {"100 °C": {"r²SCAN": -67.1, "r²SCAN+rVV10": -68.9, "PBEsol": -73.4, "RPBE": -63.5}, "400 °C": {"r²SCAN": -37.2, "r²SCAN+rVV10": -38.2, "PBEsol": -40.7, "RPBE": -35.2}, "800 °C": {"r²SCAN": -23.4, "r²SCAN+rVV10": -24.0, "PBEsol": -25.6, "RPBE": -22.1}}, "in r²SCAN": {"form": "The guest is on a site of Si, 0.02 Å from its centre.", "guest's nearest atoms' distances, Å": {"Ti": [2.67, 2.67, 2.7, 2.7], "Si": [2.7, 2.7, 2.7, 2.7, 3.19, 3.19, 3.19, 3.19]}, "guest's Bader charge, e": -0.69, "guest's Bader volume, Å³": 18.7, "quanta of the guest's vibrations, meV": [18, 21, 21], "relaxation volume, Å³": 11.8, "strain energy of the fixed cell, eV": 0.04, "atoms around the guest (x y z from it, Å)": "Ti -1.79 1.98 0.00; Ti 1.79 1.98 0.00; Si 1.89 -0.01 1.92; Si 1.89 -0.01 -1.92; Si -1.89 -0.01 1.92; Si -1.89 -0.01 -1.92; Ti 0.00 -2.00 1.82; Ti 0.00 -2.00 -1.82; Si 0.00 2.63 -1.80; Si 0.00 2.63 1.80; Si -1.77 -2.66 0.00; Si 1.77 -2.66 0.00"}}, "at the Ti vacancy": {"lone vacancy's formation energy, eV": {"r²SCAN": 2.93, "r²SCAN+rVV10": 2.99, "PBEsol": 2.92, "RPBE": 2.6}, "solution energy, with the making of the vacancy, eV": {"from Br₂ gas": {"static": {"r²SCAN": 7.19, "r²SCAN+rVV10": 7.07, "PBEsol": 6.57, "RPBE": 6.83}, "with zero-point energies": {"r²SCAN": 7.21, "r²SCAN+rVV10": 7.09, "PBEsol": 6.59, "RPBE": 6.85}}, "from HBr, leaving H₂": {"static": {"r²SCAN": 7.73, "r²SCAN+rVV10": 7.61, "PBEsol": 7.1, "RPBE": 7.31}, "with zero-point energies": {"r²SCAN": 7.73, "r²SCAN+rVV10": 7.61, "PBEsol": 7.1, "RPBE": 7.32}}}, "binding energy, eV": {"static": {"r²SCAN": 3.08, "r²SCAN+rVV10": 3.15, "PBEsol": 3.54, "RPBE": 3.01}, "with zero-point energies": {"r²SCAN": 3.08, "r²SCAN+rVV10": 3.15, "PBEsol": 3.54, "RPBE": 3.0}}, "agreement": "r²SCAN, r²SCAN+rVV10, PBEsol and RPBE put the static binding energy from 3.01 to 3.54 eV, a spread of 17% of r²SCAN's value.", "log₁₀ of the vacancies per host atom that would trap half of the guests": {"100 °C": {"r²SCAN": -41.7, "r²SCAN+rVV10": -42.7, "PBEsol": -47.9, "RPBE": -40.7}, "400 °C": {"r²SCAN": -23.2, "r²SCAN+rVV10": -23.7, "PBEsol": -26.6, "RPBE": -22.6}, "800 °C": {"r²SCAN": -14.6, "r²SCAN+rVV10": -15.0, "PBEsol": -16.8, "RPBE": -14.3}}, "in r²SCAN": {"form": "The guest lies 0.79 Å from the nearest site, which is one of Ti. Site with no atom of its own within 0.7 Å: Ti (0.8 Å from the guest).", "guest's nearest atoms' distances, Å": {"Si": [2.46, 2.46, 2.47, 2.47, 2.88, 2.88, 2.88, 2.88]}, "guest's Bader charge, e": -0.87, "guest's Bader volume, Å³": 19.2, "quanta of the guest's vibrations, meV": [17, 17, 24], "relaxation volume, Å³": 18.6, "strain energy of the fixed cell, eV": 0.09, "atoms around the guest (x y z from it, Å)": "Si 2.03 -1.38 0.00; Si -2.03 -1.38 0.00; Si 0.00 -1.34 2.07; Si 0.00 -1.34 -2.07; Si -1.75 1.40 -1.81; Si -1.75 1.40 1.81; Si 1.75 1.40 -1.81; Si 1.75 1.40 1.81; Si -1.75 2.91 0.00; Si 1.75 2.91 0.00"}}}, "notes_on_the_results": {"doubts": ["In the lowest interstitial at least one of the host's atoms has left its own site, which may take a high barrier. The values assume that such an atom stays near, though it may go off altogether and leave the guest with a vacancy."]}, "run_times": ["a perfect crystal, relaxed in r²SCAN in VASP, 4 runs (2 to 6 atoms): 74 to 1,802 s each on 32 vCPUs (AMD EPYC, Intel Xeon).", "a perfect crystal, relaxed in PBEsol in VASP, 3 runs (2 to 6 atoms): 35 to 1,110 s each on 32 vCPUs (AMD EPYC).", "a perfect crystal, relaxed in RPBE in VASP, 3 runs (2 to 6 atoms): 33 to 1,062 s each on 32 vCPUs (AMD EPYC, Intel Xeon).", "a perfect crystal, relaxed in r²SCAN+rVV10 in VASP, 3 runs (2 to 6 atoms): 77 to 1,292 s each on 32 vCPUs (AMD EPYC, Intel Xeon).", "a reference gas, relaxed in r²SCAN in VASP, with its vibrations, 3 runs (2 atoms): 171 to 225 s each on 16 vCPUs (AMD EPYC).", "a reference gas, relaxed in PBEsol in VASP, with its vibrations, 3 runs (2 atoms): 78 to 195 s each on 16 vCPUs (AMD EPYC).", "a reference gas, relaxed in RPBE in VASP, with its vibrations, 3 runs (2 atoms): 80 to 177 s each on 16 vCPUs (AMD EPYC).", "a reference gas, relaxed in r²SCAN+rVV10 in VASP, with its vibrations, 3 runs (2 atoms): 389 to 766 s each on 16 vCPUs (AMD EPYC).", "single points in r²SCAN and r²SCAN+rVV10 in VASP, with Bader charges by critic2, and r²SCAN's levels on the fine mesh, 12 runs (119 to 121 atoms): 2,591 to 9,478 s each on 32 vCPUs (AMD EPYC, Intel Xeon).", "a PBEsol single point in VASP, on the coarse mesh, 12 runs (119 to 121 atoms): 584 to 966 s each on 16 vCPUs (AMD EPYC, Intel Xeon).", "a RPBE single point in VASP, on the coarse mesh, 12 runs (119 to 121 atoms): 550 to 1,036 s each on 16 vCPUs (AMD EPYC, Intel Xeon).", "a search for forms and paths with the learned potential PET-OMat-S 1.0, which only proposes structures (121 atoms): 2,663 s on 8 vCPUs (AMD EPYC).", "a search for forms and paths with the learned potential PET-MAD-S 1.6, which only proposes structures (121 atoms): 2,261 s on 8 vCPUs (AMD EPYC).", "the choice of the next runs, with any further paths from the learned potential PET-OMat-S 1.0, 20 runs: 2 to 738 s each on 4 vCPUs (AMD EPYC, Intel Xeon).", "a r²SCAN single point in VASP, to screen a proposed structure, 116 runs (119 to 121 atoms): 514 to 1,580 s each on 16 vCPUs (AMD EPYC, Intel Xeon).", "a r²SCAN relaxation in VASP, with the guest's force constants, 13 runs (120 to 121 atoms): 1,634 to 4,144 s each on 32 vCPUs (AMD EPYC, Intel Xeon).", "a r²SCAN search for a saddle in VASP, with the guest's force constants and a descent to its ends, 12 runs (121 atoms): 2,675 to 10,089 s each on 32 vCPUs (AMD EPYC, Intel Xeon).", "PBEsol single points in VASP, with and without spin, 4 runs (120 to 121 atoms): 1,567 to 2,884 s each on 16 vCPUs (AMD EPYC, Intel Xeon).", "a search for single sites' forms with the learned potential PET-MAD-S 1.6, which only proposes structures, 2 runs (119 atoms): 525 to 551 s each on 4 vCPUs (AMD EPYC).", "a search for single sites' forms with the learned potential PET-OMat-S 1.0, which only proposes structures, 2 runs (119 atoms): 313 to 382 s each on 4 vCPUs (AMD EPYC).", "a r²SCAN relaxation in VASP, 2 runs (119 atoms): 767 to 2,334 s each on 32 vCPUs (AMD EPYC, Intel Xeon).", "a search for the guest's forms at a vacancy with the learned potential PET-OMat-S 1.0, which only proposes structures, 4 runs (120 atoms): 165 to 223 s each on 8 vCPUs (AMD EPYC).", "a search for the guest's forms at a vacancy with the learned potential PET-MAD-S 1.6, which only proposes structures, 2 runs (120 atoms): 321 to 341 s each on 8 vCPUs (AMD EPYC)."]}